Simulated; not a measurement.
{"formula": "Y3AgIn5", "space_group": "P-62m", "property": "Bader charges", "method": {"name": "r²SCAN, with Bader's analysis of the density", "program": "our DFT code", "known_error": "In our tests on over 100 crystals, our DFT code's and VASP's mean charges of an element differed by 0.01 e in the median, and by about 0.3 e at most, in perchlorates, where our DFT code's match a calculation with all the electrons."}, "notes": ["Sites are numbered by element in the order of the structure's list, and are given only where an element's atoms differ by 0.05 e or more.", "A Bader charge is not an oxidation state: in a salt it's usually smaller, and in an alloy it also counts how the atoms share the space.", "Our own script averages the atoms' charges, and gives any maximum of the density on a bond between two like atoms of a non-metal or metalloid to those atoms.", "Electrons between the atoms, as in an electride, count as an atom's unless the density has a maximum there."], "values": {"mean_charges_e": {"Y": 1.56, "Ag": -0.93, "In": -0.75}, "charges_of_unlike_sites_e": {"In1": -1.28, "In2": -0.4}, "mean_basin_volumes_Å3": {"Y": 18.1, "Ag": 24.1, "In": 28.7}}, "structure": {"cell": {"a": 7.538, "c": 4.513}, "sites": [["Y", "3f", 0.4089, 0, 0], ["Ag", "1a", 0, 0, 0], ["In", "2d", "1/3", "2/3", 0.5], ["In", "3g", 0.7561, 0, 0.5]], "relaxed_in": "r²SCAN", "starting_structure": "a guess, made by putting other elements into another crystal's structure, and relaxing or resizing it with learned potentials"}, "ground_state": {"method": "r²SCAN", "program": "our DFT code", "energy_above_hull_meV_per_atom": 10, "magnetic_order": "none"}, "run_times": {"this_property": ["Our DFT code, r²SCAN single point with Bader charges (9 atoms, 539 k-points): 32 s on 4 vCPUs (AMD EPYC)."]}}